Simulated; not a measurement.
{"series": "Interstitials diffusing along the coincidence interface of Pnma NiSi(010) with two sheets of graphene", "what_changes": "the moving element", "about": "These values are gathered from the members' own records, and the series may have further members that aren't given here. A pair of members is compared in the methods that have both. The methods disagree on it if two put it in opposite orders, each by more than any stated margin, and it's otherwise too close to tell if one is within that margin. Signs are counted likewise. A percentage is null where the mean size is within the margin. Agreement between methods doesn't show that they're right.", "quantities": [{"quantity": "migration barrier in the easiest direction, in eV", "methods_and_checks": ["r²SCAN+rVV10 forms and saddles in the DFT code, from a learned potential's search, with the other methods as single points on those structures, scaled to their own lattices. They're at 0 K, with one defect in a small periodic cell. Each migration barrier counts from the lowest state in its own cell, so an interface that binds the mover can have a higher one than the crystal and still carry more. A migration barrier leaves out the cost of forming the defect. Antisites weren't sought beside a guest, while one of the host's own defects stands for any small group that was found with that atom less or more. Guests weren't tried inside the liner or cap. This sort missed its lab check, of activation energies along wires' interfaces. Differences between liners or caps were off by 0.39 eV, or 128% of their measured size. Real liners and caps are often amorphous, and ours are crystals."], "members": [{"member": "H as an interstitial", "r²SCAN+rVV10": 0.79, "rev-vdW-DF2": 0.74, "RPBE+D4": 0.71}, {"member": "C as an interstitial", "note": "For C as an interstitial, at the interface: in this narrow cell it can travel through its periodic image, by a closed row of displaced atoms or by leaving a part of itself behind, which is no lone defect's route. Such forms, and the hops whose proposed paths do so, were set aside. For C as an interstitial, at the interface: its route along [100] passes a form with an atom on another element's site, and such routes weren't sought systematically. For C as an interstitial, at the interface: in RPBE+D4, the program warns that its dispersion energy at its highest point along [100] may not compare with other structures'.", "r²SCAN+rVV10": 1.96, "rev-vdW-DF2": 1.8, "RPBE+D4": 1.84}, {"member": "N as an interstitial", "r²SCAN+rVV10": 2.13, "rev-vdW-DF2": 1.98, "RPBE+D4": 2.0}, {"member": "O as an interstitial", "r²SCAN+rVV10": 1.88, "rev-vdW-DF2": 1.77, "RPBE+D4": 1.96}, {"member": "the Si interstitial", "note": "In the perfect crystal its lowest form is Si on Ni and what that has displaced, which in r²SCAN+rVV10 is 0.69 eV under the lowest listed one with no antisite.", "r²SCAN+rVV10": 0.67, "rev-vdW-DF2": 0.53, "RPBE+D4": 0.7}, {"member": "the Ni interstitial", "note": "For the Ni interstitial, at the interface: its route along [100] passes a form with an atom on another element's site, and such routes weren't sought systematically. For the Ni interstitial, at the interface: in RPBE+D4, the program warns that its dispersion energy at its lowest form may not compare with other structures'. For the Ni interstitial, at the interface: in RPBE+D4, the program warns that its dispersion energy at its highest point along [100] may not compare with other structures'.", "r²SCAN+rVV10": 1.03, "rev-vdW-DF2": 0.88, "RPBE+D4": 0.76}], "agreement": {"margin": 0.05, "all methods": {"on_each_member's_sign": {"agree": 6, "disagree": 0}, "on_each_pair's_order": {"agree": 11, "disagree": 1, "too_close_to_tell": 3}}, "rev-vdW-DF2 against r²SCAN+rVV10": {"on_each_member's_sign": {"agree": 6, "disagree": 0}, "on_each_pair's_order": {"agree": 14, "disagree": 0, "too_close_to_tell": 1}, "mean_difference": -0.127, "mean_absolute_difference_as_percent_of_the_mean_size": 9.0, "mean_absolute_difference_in_changes_between_members_as_percent_of_their_mean_size": 5.8}, "RPBE+D4 against r²SCAN+rVV10": {"on_each_member's_sign": {"agree": 6, "disagree": 0}, "on_each_pair's_order": {"agree": 11, "disagree": 1, "too_close_to_tell": 3}, "mean_difference": -0.0817, "mean_absolute_difference_as_percent_of_the_mean_size": 8.4, "mean_absolute_difference_in_changes_between_members_as_percent_of_their_mean_size": 19.5}}}, {"quantity": "segregation energy of the lowest state, in eV (negative where it's bound)", "methods_and_checks": ["r²SCAN+rVV10 forms and saddles in the DFT code, from a learned potential's search, with the other methods as single points on those structures, scaled to their own lattices. They're at 0 K, with one defect in a small periodic cell. Each migration barrier counts from the lowest state in its own cell, so an interface that binds the mover can have a higher one than the crystal and still carry more. A migration barrier leaves out the cost of forming the defect. Antisites weren't sought beside a guest, while one of the host's own defects stands for any small group that was found with that atom less or more. Guests weren't tried inside the liner or cap. This sort missed its lab check, of activation energies along wires' interfaces. Differences between liners or caps were off by 0.39 eV, or 128% of their measured size. Real liners and caps are often amorphous, and ours are crystals."], "members": [{"member": "H as an interstitial", "r²SCAN+rVV10": -1.58, "rev-vdW-DF2": -1.47, "RPBE+D4": -1.37}, {"member": "C as an interstitial", "note": "For C as an interstitial, at the interface: in this narrow cell it can travel through its periodic image, by a closed row of displaced atoms or by leaving a part of itself behind, which is no lone defect's route. Such forms, and the hops whose proposed paths do so, were set aside. For C as an interstitial, at the interface: its route along [100] passes a form with an atom on another element's site, and such routes weren't sought systematically. For C as an interstitial, at the interface: in RPBE+D4, the program warns that its dispersion energy at its highest point along [100] may not compare with other structures'.", "r²SCAN+rVV10": -2.58, "rev-vdW-DF2": -2.31, "RPBE+D4": -2.62}, {"member": "N as an interstitial", "r²SCAN+rVV10": -3.02, "rev-vdW-DF2": -2.79, "RPBE+D4": -3.09}, {"member": "O as an interstitial", "note": "For O as an interstitial, in the perfect crystal: its lowest form also has Ni of the clean cell over 0.7 Å from any site, as when the guest pushes an atom aside or takes its place. Its routes don't pass that form, so its barriers assume equilibrium between the forms, and leaving it may take more.", "r²SCAN+rVV10": -3.52, "rev-vdW-DF2": -3.28, "RPBE+D4": -3.79}, {"member": "the Si interstitial", "note": "In the perfect crystal its lowest form is Si on Ni and what that has displaced, which in r²SCAN+rVV10 is 0.69 eV under the lowest listed one with no antisite. For the Si interstitial, in the perfect crystal: its lowest form has an atom on another element's site, and might come apart.", "r²SCAN+rVV10": -2.97, "rev-vdW-DF2": -2.73, "RPBE+D4": -3.18}, {"member": "the Ni interstitial", "note": "For the Ni interstitial, at the interface: its route along [100] passes a form with an atom on another element's site, and such routes weren't sought systematically. For the Ni interstitial, at the interface: in RPBE+D4, the program warns that its dispersion energy at its lowest form may not compare with other structures'. For the Ni interstitial, at the interface: in RPBE+D4, the program warns that its dispersion energy at its highest point along [100] may not compare with other structures'. For the Ni interstitial, in the perfect crystal: its route in any direction passes a form with an atom on another element's site, and such routes weren't sought systematically.", "r²SCAN+rVV10": -1.29, "rev-vdW-DF2": -1.15, "RPBE+D4": -1.44}], "agreement": {"margin": 0.05, "all methods": {"on_each_member's_sign": {"agree": 6, "disagree": 0}, "on_each_pair's_order": {"agree": 13, "disagree": 2}}, "rev-vdW-DF2 against r²SCAN+rVV10": {"on_each_member's_sign": {"agree": 6, "disagree": 0}, "on_each_pair's_order": {"agree": 14, "disagree": 0, "too_close_to_tell": 1}, "mean_difference": 0.205, "mean_absolute_difference_as_percent_of_the_mean_size": 8.2, "mean_absolute_difference_in_changes_between_members_as_percent_of_their_mean_size": 7.0}, "RPBE+D4 against r²SCAN+rVV10": {"on_each_member's_sign": {"agree": 6, "disagree": 0}, "on_each_pair's_order": {"agree": 13, "disagree": 1, "too_close_to_tell": 1}, "mean_difference": -0.0883, "mean_absolute_difference_as_percent_of_the_mean_size": 6.4, "mean_absolute_difference_in_changes_between_members_as_percent_of_their_mean_size": 18.9}}}, {"quantity": "migration barrier in the easiest direction less the perfect crystal's, in eV", "methods_and_checks": ["r²SCAN+rVV10 forms and saddles in the DFT code, from a learned potential's search, with the other methods as single points on those structures, scaled to their own lattices. They're at 0 K, with one defect in a small periodic cell. Each migration barrier counts from the lowest state in its own cell, so an interface that binds the mover can have a higher one than the crystal and still carry more. A migration barrier leaves out the cost of forming the defect. Antisites weren't sought beside a guest, while one of the host's own defects stands for any small group that was found with that atom less or more. Guests weren't tried inside the liner or cap. This sort missed its lab check, of activation energies along wires' interfaces. Differences between liners or caps were off by 0.39 eV, or 128% of their measured size. Real liners and caps are often amorphous, and ours are crystals."], "members": [{"member": "H as an interstitial", "r²SCAN+rVV10": 0.51, "rev-vdW-DF2": 0.49, "RPBE+D4": 0.34}, {"member": "C as an interstitial", "note": "For C as an interstitial, at the interface: in this narrow cell it can travel through its periodic image, by a closed row of displaced atoms or by leaving a part of itself behind, which is no lone defect's route. Such forms, and the hops whose proposed paths do so, were set aside. For C as an interstitial, at the interface: its route along [100] passes a form with an atom on another element's site, and such routes weren't sought systematically. For C as an interstitial, at the interface: in RPBE+D4, the program warns that its dispersion energy at its highest point along [100] may not compare with other structures'.", "r²SCAN+rVV10": 0.94, "rev-vdW-DF2": 0.9, "RPBE+D4": 0.82}, {"member": "N as an interstitial", "r²SCAN+rVV10": 1.25, "rev-vdW-DF2": 1.24, "RPBE+D4": 1.15}, {"member": "O as an interstitial", "note": "For O as an interstitial, in the perfect crystal: its lowest form also has Ni of the clean cell over 0.7 Å from any site, as when the guest pushes an atom aside or takes its place. Its routes don't pass that form, so its barriers assume equilibrium between the forms, and leaving it may take more.", "r²SCAN+rVV10": 1.33, "rev-vdW-DF2": 1.28, "RPBE+D4": 1.58}, {"member": "the Si interstitial", "note": "In the perfect crystal its lowest form is Si on Ni and what that has displaced, which in r²SCAN+rVV10 is 0.69 eV under the lowest listed one with no antisite. For the Si interstitial, in the perfect crystal: its lowest form has an atom on another element's site, and might come apart.", "r²SCAN+rVV10": -0.49, "rev-vdW-DF2": -0.62, "RPBE+D4": -0.36}, {"member": "the Ni interstitial", "note": "For the Ni interstitial, at the interface: its route along [100] passes a form with an atom on another element's site, and such routes weren't sought systematically. For the Ni interstitial, at the interface: in RPBE+D4, the program warns that its dispersion energy at its lowest form may not compare with other structures'. For the Ni interstitial, at the interface: in RPBE+D4, the program warns that its dispersion energy at its highest point along [100] may not compare with other structures'. For the Ni interstitial, in the perfect crystal: its route in any direction passes a form with an atom on another element's site, and such routes weren't sought systematically.", "r²SCAN+rVV10": -1.04, "rev-vdW-DF2": -1.11, "RPBE+D4": -1.18}], "agreement": {"margin": 0.05, "all methods": {"on_each_member's_sign": {"agree": 6, "disagree": 0}, "on_each_pair's_order": {"agree": 14, "disagree": 0, "too_close_to_tell": 1}}, "rev-vdW-DF2 against r²SCAN+rVV10": {"on_each_member's_sign": {"agree": 6, "disagree": 0}, "on_each_pair's_order": {"agree": 14, "disagree": 0, "too_close_to_tell": 1}, "mean_difference": -0.0533, "mean_absolute_difference_as_percent_of_the_mean_size": 5.8, "mean_absolute_difference_in_changes_between_members_as_percent_of_their_mean_size": 4.3}, "RPBE+D4 against r²SCAN+rVV10": {"on_each_member's_sign": {"agree": 6, "disagree": 0}, "on_each_pair's_order": {"agree": 15, "disagree": 0}, "mean_difference": -0.025, "mean_absolute_difference_as_percent_of_the_mean_size": 16.4, "mean_absolute_difference_in_changes_between_members_as_percent_of_their_mean_size": 16.7}}}, {"quantity": "activation energy of that mover's dilute flux in the easiest direction less the perfect crystal's, in eV (with the segregation energy counted)", "methods_and_checks": ["r²SCAN+rVV10 forms and saddles in the DFT code, from a learned potential's search, with the other methods as single points on those structures, scaled to their own lattices. They're at 0 K, with one defect in a small periodic cell. Each migration barrier counts from the lowest state in its own cell, so an interface that binds the mover can have a higher one than the crystal and still carry more. A migration barrier leaves out the cost of forming the defect. Antisites weren't sought beside a guest, while one of the host's own defects stands for any small group that was found with that atom less or more. Guests weren't tried inside the liner or cap. This sort missed its lab check, of activation energies along wires' interfaces. Differences between liners or caps were off by 0.39 eV, or 128% of their measured size. Real liners and caps are often amorphous, and ours are crystals."], "members": [{"member": "H as an interstitial", "r²SCAN+rVV10": -1.08, "rev-vdW-DF2": -0.98, "RPBE+D4": -1.03}, {"member": "C as an interstitial", "note": "For C as an interstitial, at the interface: in this narrow cell it can travel through its periodic image, by a closed row of displaced atoms or by leaving a part of itself behind, which is no lone defect's route. Such forms, and the hops whose proposed paths do so, were set aside. For C as an interstitial, at the interface: its route along [100] passes a form with an atom on another element's site, and such routes weren't sought systematically. For C as an interstitial, at the interface: in RPBE+D4, the program warns that its dispersion energy at its highest point along [100] may not compare with other structures'.", "r²SCAN+rVV10": -1.64, "rev-vdW-DF2": -1.41, "RPBE+D4": -1.8}, {"member": "N as an interstitial", "r²SCAN+rVV10": -1.77, "rev-vdW-DF2": -1.55, "RPBE+D4": -1.94}, {"member": "O as an interstitial", "note": "For O as an interstitial, in the perfect crystal: its lowest form also has Ni of the clean cell over 0.7 Å from any site, as when the guest pushes an atom aside or takes its place. Its routes don't pass that form, so its barriers assume equilibrium between the forms, and leaving it may take more.", "r²SCAN+rVV10": -2.19, "rev-vdW-DF2": -2.0, "RPBE+D4": -2.21}, {"member": "the Si interstitial", "note": "In the perfect crystal its lowest form is Si on Ni and what that has displaced, which in r²SCAN+rVV10 is 0.69 eV under the lowest listed one with no antisite. For the Si interstitial, in the perfect crystal: its lowest form has an atom on another element's site, and might come apart.", "r²SCAN+rVV10": -3.46, "rev-vdW-DF2": -3.35, "RPBE+D4": -3.54}, {"member": "the Ni interstitial", "note": "For the Ni interstitial, at the interface: its route along [100] passes a form with an atom on another element's site, and such routes weren't sought systematically. For the Ni interstitial, at the interface: in RPBE+D4, the program warns that its dispersion energy at its lowest form may not compare with other structures'. For the Ni interstitial, at the interface: in RPBE+D4, the program warns that its dispersion energy at its highest point along [100] may not compare with other structures'. For the Ni interstitial, in the perfect crystal: its route in any direction passes a form with an atom on another element's site, and such routes weren't sought systematically.", "r²SCAN+rVV10": -2.33, "rev-vdW-DF2": -2.27, "RPBE+D4": -2.62}], "agreement": {"margin": 0.05, "all methods": {"on_each_member's_sign": {"agree": 6, "disagree": 0}, "on_each_pair's_order": {"agree": 15, "disagree": 0}}, "rev-vdW-DF2 against r²SCAN+rVV10": {"on_each_member's_sign": {"agree": 6, "disagree": 0}, "on_each_pair's_order": {"agree": 15, "disagree": 0}, "mean_difference": 0.152, "mean_absolute_difference_as_percent_of_the_mean_size": 7.3, "mean_absolute_difference_in_changes_between_members_as_percent_of_their_mean_size": 9.0}, "RPBE+D4 against r²SCAN+rVV10": {"on_each_member's_sign": {"agree": 6, "disagree": 0}, "on_each_pair's_order": {"agree": 15, "disagree": 0}, "mean_difference": -0.112, "mean_absolute_difference_as_percent_of_the_mean_size": 6.2, "mean_absolute_difference_in_changes_between_members_as_percent_of_their_mean_size": 15.5}}}]}